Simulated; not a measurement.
{"reaction": "GeCl4 + GeH4 → GeHCl3 + GeH3Cl", "what": "Exchange of ligands in the gas: Cl on Ge changes places with H on the Ge of GeH4.", "about": "One reaction of two uncharged molecules in the gas. The first is a precursor for atomic layer or chemical vapour deposition, a fragment of one or the product of its earlier exchanges, and the other a co-reactant, etchant, by-product or radical that it may meet. Such reactions run where doses overlap, and are only analogues of those on a surface. The reaction was listed by rule, so the same pair may react faster in another way, and its molecules may never have been made. Each is taken as a monomer, though some, such as BH3 and many of Al's, dimerise. Formulas show which atoms are joined, and no multiple bonds.", "method": {"program": "PySCF 2.15.1, in Gaussian basis sets with density fitting. Elements beyond Kr have scalar-relativistic core potentials, and lighter ones no relativity.", "search": "The learned potential OrbMol-v2 searched each molecule's shapes, conformers and spins. It sought the path from random guesses with the bonds half made, and by drawing the free molecules together, and followed each saddle down on both sides. Isomers of one complex are taken to interconvert freely.", "structures": "The lowest few forms of each molecule and the lowest path's saddles were relaxed in ωB97X-D3(BJ), in def2-TZVP with def2-SVP on C and H. So were that path's intermediates, and the reactants' complex and the deepest one where the potential binds them by over 34 kJ/mol, in one whole spin. That functional also gave the harmonic vibrations (by finite differences), the dipoles, the Mayer bond orders and the Hirshfeld charges, whose free atoms are spherical, spin-restricted Hartree–Fock ones.", "energies": "Single points on those structures in def2-TZVPD, with no counterpoise correction. ωB97M-V is the main method, and each molecule has the spin that is lowest in it. Open shells are unrestricted, and so is a singlet saddle, pair's complex or molecule with a partly filled d shell, where ωB97X-D3(BJ) finds that lower. Those states were tested for stability only in that functional, from which the others start. The d⁰ molecules of Cr, Ru and Os were tested too, unless a doubt says otherwise, but are taken as open shells only where all four functionals prefer that by 8 kJ/mol or more, since exact exchange favours it. Other singlet molecules are restricted and untested. r²SCAN has no exact exchange, and usually puts barriers too low. Spin–orbit coupling is left out, but for the levels of free O, OH and halogen atoms, which are from separate first-order PBE0 runs in our DFT code.", "CCSD(T)": "On restricted Hartree–Fock orbitals with a frozen core, in def2-TZVPP, plus MP2's change on going to def2-QZVPP. It isn't extrapolated to a complete basis. Transition metals' outer s and p shells, and the d shells of Ga to Br and In to I, are correlated in these valence bases with no counterpoise correction, which overbinds their saddles and complexes (by up to 26 kJ/mol, or 39%, in a few tests in MP2).", "thermal_terms": "Ideal gases at 1 bar, of rigid rotors with unscaled harmonic vibrations, each in one conformer. The entropy of modes under about 100 cm⁻¹ is damped by Grimme's formula. All the methods share these terms.", "rates": "Transition-state theory from the free reactants over each saddle, with Eckart's tunnelling. That is in series with their meeting, as hard spheres 5 Å across, and with the products' parting, by detailed balance with such a meeting (or for a single product, with its falling apart at kT/h). They're forward rates, in the limit of high pressure, with any complex in a steady state. An error of 10 kJ/mol changes one eightfold at 300 °C. The shared entropies' error can be tenfold too, and isn't in the spread."}, "known_errors": ["Against measurements on small molecules, ωB97M-V missed three of our five marks. Its reaction enthalpies are off by 7 kJ/mol on average (8%) in 27 cases with no transition metal, which passed, and by 20 (24%) in 14 with one, which missed. Its 16 rates of abstraction are off threefold on average, which passed. Its 12 other rates are off twentyfold, and their changes between like cases by 106%, which missed. The worst are its only two of transition metals: Ti(NMe2)4 with NH3 is ten million times too slow, for no known reason, and Fe(CO)4 with H2, which changes spin, 20,000 times too fast. Its 20 activation energies are off by 7 kJ/mol (42%), which missed. In that order CCSD(T), which lacks that Ti case, is off by 6%, 16%, elevenfold, eightfold and 21%. Four more cases have no calculated rate. Nearly all the rates are of silanes and germanes, and none is of Mo, W, Ru, Rh or Ir, nor of an exchange between centres, a silylation, an addition to an oxo or a transfer of O.", "In 47 random cases with a rate, most of them small, a separate search from other random starts gave one over ten times higher in 1 (2%), by 300,000 times, and over ten times lower in 2.", "DFT refines only the potential's lowest saddle for a stage, unless that fails. "], "molecules": {"GeCl4": {"spin": "singlet", "reacting_bonds": ["Ge–Cl 2.11 Å, order 1.12"], "charges_e": ["Ge +0.42"], "dipole_D": 0.0, "symmetry_number": 12}, "GeH4": {"spin": "singlet", "reacting_bonds": ["Ge–H 1.53 Å, order 0.96"], "charges_e": ["Ge +0.24"], "dipole_D": 0.0, "symmetry_number": 12}, "GeHCl3": {"spin": "singlet", "reacting_bonds": ["Ge–H 1.52 Å, order 0.91"], "charges_e": ["Ge +0.41"], "dipole_D": 1.5, "symmetry_number": 3}, "GeH3Cl": {"spin": "singlet", "reacting_bonds": ["Ge–Cl 2.15 Å, order 1.01"], "charges_e": ["Ge +0.33"], "dipole_D": 2.04, "symmetry_number": 3}}, "reaction_enthalpy_at_298_K_kJ_mol": {"ωB97M-V": -6.6, "PW6B95-D3(BJ)": -7.7, "PBE0-D3(BJ)": -6.9, "r²SCAN-D4": -4.6, "CCSD(T)": -4.9, "range": "3.1 kJ/mol, of values near zero", "signs": "agree"}, "of_which_zero_point_kJ_mol": 4.1, "reaction_entropy_at_298_K_J_mol_K": 28.0, "ωB97M-V_reaction_free_energy_at_1_bar_kJ_mol": {"100 °C": -17.2, "200 °C": -20.1, "300 °C": -23.0, "400 °C": -25.9}, "paths": [{"whole_spin": "singlet", "tries": 192, "path": "The lowest found. A lower one may exist.", "stages": [{"saddle_between": "the reactants' complex and the products' complex, by descents in DFT", "imaginary_mode_cm-1": "309i", "enthalpy_over_the_free_reactants_at_298_K_kJ_mol": {"ωB97M-V": 184.3, "PW6B95-D3(BJ)": 172.7, "PBE0-D3(BJ)": 167.5, "r²SCAN-D4": 168.2, "CCSD(T)": 191.0, "range": "23.5 kJ/mol, 13% of their mean size", "signs": "agree"}, "of_which_zero_point_kJ_mol": 4.4, "entropy_at_298_K_J_mol_K": -126.2, "parting": ["Ge–Cl 2.30 Å, order 0.67", "Ge–H 1.79 Å, order 0.39"], "forming": ["Ge–H 1.68 Å, order 0.51", "Ge–Cl 2.51 Å, order 0.46"], "other_bonds_between_the_two": ["Ge–Ge 3.16 Å, order 0.13"], "charge_on_the_first_reactants_atoms_e": -0.15, "structure_Å": "Cl 0.00 0.00 0.00; Ge -1.75 0.70 1.02; Cl -2.53 -0.47 2.85; Cl -3.26 -0.17 -0.25; Cl -2.32 2.76 0.86; Ge -0.74 0.84 4.02; H 0.75 0.53 3.81; H -1.24 0.01 5.21; H -0.72 1.17 2.26; H -1.14 2.31 4.20"}]}], "rates": {"°C": [100, 200, 300, 400], "log10_rate_constant_cm3_per_molecule_and_s": {"ωB97M-V": [-38.9, -33.4, -29.8, -27.2], "PW6B95-D3(BJ)": [-37.3, -32.1, -28.7, -26.3], "PBE0-D3(BJ)": [-36.5, -31.5, -28.2, -25.9], "r²SCAN-D4": [-36.6, -31.6, -28.3, -25.9], "CCSD(T)": [-39.8, -34.1, -30.4, -27.7], "range": [3.3, 2.6, 2.2, 1.8]}, "ωB97M-V_log10_chance_per_collision": [-29.4, -23.9, -20.3, -17.8], "ωB97M-V_limited_at_300_°C_by": "a saddle", "ωB97M-V_tunnelling_factor_at_the_highest_saddle": [1.1, 1.0, 1.0, 1.0]}, "run_times": ["search over shapes, conformers and spins, with the learned potential OrbMol-v2, 4 runs (5 atoms): 10 to 14 s each on 4 vCPUs (AMD EPYC, Intel Xeon).", "ωB97X-D3(BJ) relaxations and vibrations, and single points in four functionals, in PySCF, 2 runs (5 atoms): 82 to 176 s each on 8 vCPUs (AMD EPYC).", "ωB97X-D3(BJ) relaxations and vibrations, and single points in four functionals, in PySCF, 2 runs (5 atoms): 24 to 82 s each on 4 vCPUs (AMD EPYC).", "search for a reaction's path, with the learned potential OrbMol-v2, 2 runs (10 atoms): 157 to 228 s each on 16 vCPUs (AMD EPYC, Intel Xeon).", "ωB97X-D3(BJ) saddle search and vibrations, and single points in four functionals, in PySCF (10 atoms): 2,195 s on 8 vCPUs (AMD EPYC).", "CCSD(T) in a triple-zeta basis, and MP2 in that and a quadruple-zeta one, in PySCF (10 atoms): 1,127 s on 16 vCPUs (AMD EPYC).", "CCSD(T) in a triple-zeta basis, and MP2 in that and a quadruple-zeta one, in PySCF, 2 runs (5 atoms): 159 to 247 s each on 8 vCPUs (AMD EPYC).", "CCSD(T) in a triple-zeta basis, and MP2 in that and a quadruple-zeta one, in PySCF, 2 runs (5 atoms): 41 to 44 s each on 4 vCPUs (AMD EPYC)."]}